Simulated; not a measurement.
{"series": "added HX (1.8 per nm², or 1/6 for each (1×1) cell of the unreconstructed face), on hydroxylated wurtzite ZnO(0001), with 5.6 bridging OH per nm²", "what_changes": "the halogen X", "about": "These values are gathered from the members' own records, and the series may have further members that aren't given here. A pair of members is compared in the methods that have both. The methods disagree on it if two put it in opposite orders, each by more than any stated margin, and it's otherwise too close to tell if one is within that margin. Signs are counted likewise. A percentage is null where the mean size is within the margin. Agreement between methods doesn't show that they're right.", "quantities": [{"quantity": "the mean energy of HX(g) → HX(surface, split or whole), in eV", "methods_and_checks": ["r²SCAN+rVV10, on the lowest structures that a search on learned potentials and DFT's relaxations found. A mean or a change counts from the starting surface. RPBE, rev-vdW-DF2 and HSE06 are single points on the r²SCAN+rVV10 structures and lattice, and of those only rev-vdW-DF2 has dispersion. The cell keeps the untreated lattice, so a modified layer can be strained. Energies have no zero-point, thermal or spin–orbit terms, and none is a barrier. These values haven't been checked against measurements."], "members": [{"member": "F", "note": "Back bonds broken in the cell: 6 (6 of them to the starting surface's bridging OH, NHₓ or F). Added atoms that lie beneath a neighbour, other than H on N, O or a halogen: 0. Still whole: 0 of the 2 HF. New bonds among the surface's own atoms: 2 Zn–O. Formed, and still on the surface: 2 H₂O (2 bonded to an atom of the surface).", "r²SCAN+rVV10": -1.81, "RPBE": -1.33, "rev-vdW-DF2": -1.64, "HSE06": -1.64}, {"member": "Cl", "note": "Back bonds broken in the cell: 6 (6 of them to the starting surface's bridging OH, NHₓ or F). Added atoms that lie beneath a neighbour, other than H on N, O or a halogen: 0. Still whole: 0 of the 2 HCl. Formed, and still on the surface: 2 H₂O (2 bonded to an atom of the surface).", "r²SCAN+rVV10": -2.4, "RPBE": -1.79, "rev-vdW-DF2": -2.2, "HSE06": -2.21}], "agreement": {"margin": 0.03, "all methods": {"on_each_member's_sign": {"agree": 2, "disagree": 0}, "on_each_pair's_order": {"agree": 1, "disagree": 0}}, "RPBE against r²SCAN+rVV10": {"on_each_member's_sign": {"agree": 2, "disagree": 0}, "on_each_pair's_order": {"agree": 1, "disagree": 0}, "mean_difference": 0.545, "mean_absolute_difference_as_percent_of_the_mean_size": 25.9, "mean_absolute_difference_in_changes_between_members_as_percent_of_their_mean_size": 22.0}, "rev-vdW-DF2 against r²SCAN+rVV10": {"on_each_member's_sign": {"agree": 2, "disagree": 0}, "on_each_pair's_order": {"agree": 1, "disagree": 0}, "mean_difference": 0.185, "mean_absolute_difference_as_percent_of_the_mean_size": 8.8, "mean_absolute_difference_in_changes_between_members_as_percent_of_their_mean_size": 5.1}, "HSE06 against r²SCAN+rVV10": {"on_each_member's_sign": {"agree": 2, "disagree": 0}, "on_each_pair's_order": {"agree": 1, "disagree": 0}, "mean_difference": 0.18, "mean_absolute_difference_as_percent_of_the_mean_size": 8.6, "mean_absolute_difference_in_changes_between_members_as_percent_of_their_mean_size": 3.4}}}, {"quantity": "the rise of the vacuum level over the slab's inside, in eV", "methods_and_checks": ["r²SCAN+rVV10, on the lowest structures that a search on learned potentials and DFT's relaxations found. A mean or a change counts from the starting surface. RPBE, rev-vdW-DF2 and HSE06 are single points on the r²SCAN+rVV10 structures and lattice, and of those only rev-vdW-DF2 has dispersion. The cell keeps the untreated lattice, so a modified layer can be strained. Energies have no zero-point, thermal or spin–orbit terms, and none is a barrier. These values haven't been checked against measurements. A rebuilt layer's shift of levels depends on the structure that its search ended in, which all the methods share. In 76 such layers a second search moved it by a mean 22% (0.24 eV) in r²SCAN+rVV10, and by up to 2 eV, with a change of sign. It moved 78 plain overlayers' shifts by a mean 4%, and seven of those by 0.05 to 0.5 eV."], "members": [{"member": "F", "r²SCAN+rVV10": 1.19, "RPBE": 1.14, "rev-vdW-DF2": 1.13, "HSE06": 1.27}, {"member": "Cl", "r²SCAN+rVV10": 1.45, "RPBE": 1.4, "rev-vdW-DF2": 1.37, "HSE06": 1.56}], "agreement": {"margin": 0.03, "all methods": {"on_each_member's_sign": {"agree": 2, "disagree": 0}, "on_each_pair's_order": {"agree": 1, "disagree": 0}}, "RPBE against r²SCAN+rVV10": {"on_each_member's_sign": {"agree": 2, "disagree": 0}, "on_each_pair's_order": {"agree": 1, "disagree": 0}, "mean_difference": -0.05, "mean_absolute_difference_as_percent_of_the_mean_size": 3.8, "mean_absolute_difference_in_changes_between_members_as_percent_of_their_mean_size": 0.0}, "rev-vdW-DF2 against r²SCAN+rVV10": {"on_each_member's_sign": {"agree": 2, "disagree": 0}, "on_each_pair's_order": {"agree": 1, "disagree": 0}, "mean_difference": -0.07, "mean_absolute_difference_as_percent_of_the_mean_size": 5.3, "mean_absolute_difference_in_changes_between_members_as_percent_of_their_mean_size": 7.7}, "HSE06 against r²SCAN+rVV10": {"on_each_member's_sign": {"agree": 2, "disagree": 0}, "on_each_pair's_order": {"agree": 1, "disagree": 0}, "mean_difference": 0.095, "mean_absolute_difference_as_percent_of_the_mean_size": 7.2, "mean_absolute_difference_in_changes_between_members_as_percent_of_their_mean_size": 11.5}}}, {"quantity": "the energy to take off ZnX₂(g), in eV", "methods_and_checks": ["r²SCAN+rVV10. Each value is one local removal from the lowest structure that a search found, with ligands from within 5 Å. What stays behind was only relaxed, so a value is an upper bound, and can jump by several eV between members with the atom that was within reach and how well its hole heals. All the methods share those structures, so their agreement doesn't make such a jump a trend in etching. None has been checked against a measurement. RPBE, rev-vdW-DF2 and HSE06 are single points on the r²SCAN+rVV10 structures and lattice, and of those only rev-vdW-DF2 has dispersion. The cell keeps the untreated lattice, so a modified layer can be strained. Energies have no zero-point, thermal or spin–orbit terms, and none is a barrier."], "members": [{"member": "F", "note": "Bonds cut: 4 Zn–O and 2 Zn–F. It had none of its 2 ligands, and took 2 from other atoms.", "r²SCAN+rVV10": 5.02, "RPBE": 3.08, "rev-vdW-DF2": 4.24, "HSE06": 4.21}, {"member": "Cl", "note": "Bonds cut: 4 Zn–O and 4 Zn–Cl. It had none of its 2 ligands, and took 2 from other atoms. With the rest in its lowest known form it would be 4.89 eV in r²SCAN+rVV10.", "r²SCAN+rVV10": 5.11, "RPBE": 3.14, "rev-vdW-DF2": 4.45, "HSE06": 4.21}], "agreement": {"margin": 0.03, "all methods": {"on_each_member's_sign": {"agree": 2, "disagree": 0}, "on_each_pair's_order": {"agree": 0, "disagree": 0, "too_close_to_tell": 1}}, "RPBE against r²SCAN+rVV10": {"on_each_member's_sign": {"agree": 2, "disagree": 0}, "on_each_pair's_order": {"agree": 1, "disagree": 0}, "mean_difference": -1.95, "mean_absolute_difference_as_percent_of_the_mean_size": 38.6, "mean_absolute_difference_in_changes_between_members_as_percent_of_their_mean_size": 33.3}, "rev-vdW-DF2 against r²SCAN+rVV10": {"on_each_member's_sign": {"agree": 2, "disagree": 0}, "on_each_pair's_order": {"agree": 1, "disagree": 0}, "mean_difference": -0.72, "mean_absolute_difference_as_percent_of_the_mean_size": 14.2, "mean_absolute_difference_in_changes_between_members_as_percent_of_their_mean_size": 133.3}, "HSE06 against r²SCAN+rVV10": {"on_each_member's_sign": {"agree": 2, "disagree": 0}, "on_each_pair's_order": {"agree": 0, "disagree": 0, "too_close_to_tell": 1}, "mean_difference": -0.855, "mean_absolute_difference_as_percent_of_the_mean_size": 16.9, "mean_absolute_difference_in_changes_between_members_as_percent_of_their_mean_size": 100.0}}}, {"quantity": "the energy to take off H₂O(g), in eV", "methods_and_checks": ["r²SCAN+rVV10. Each value is one local removal from the lowest structure that a search found, with ligands from within 5 Å. What stays behind was only relaxed, so a value is an upper bound, and can jump by several eV between members with the atom that was within reach and how well its hole heals. All the methods share those structures, so their agreement doesn't make such a jump a trend in etching. None has been checked against a measurement. RPBE, rev-vdW-DF2 and HSE06 are single points on the r²SCAN+rVV10 structures and lattice, and of those only rev-vdW-DF2 has dispersion. The cell keeps the untreated lattice, so a modified layer can be strained. Energies have no zero-point, thermal or spin–orbit terms, and none is a barrier."], "members": [{"member": "F", "note": "Bonds cut: 1 Zn–O. It had 2 of its 2 ligands already.", "r²SCAN+rVV10": 1.4, "RPBE": 0.68, "rev-vdW-DF2": 1.2, "HSE06": 1.07}, {"member": "Cl", "note": "Bonds cut: 1 Zn–O. It had 2 of its 2 ligands already.", "r²SCAN+rVV10": 1.41, "RPBE": 0.69, "rev-vdW-DF2": 1.23, "HSE06": 1.09}], "agreement": {"margin": 0.03, "all methods": {"on_each_member's_sign": {"agree": 2, "disagree": 0}, "on_each_pair's_order": {"agree": 0, "disagree": 0, "too_close_to_tell": 1}}, "RPBE against r²SCAN+rVV10": {"on_each_member's_sign": {"agree": 2, "disagree": 0}, "on_each_pair's_order": {"agree": 0, "disagree": 0, "too_close_to_tell": 1}, "mean_difference": -0.72, "mean_absolute_difference_as_percent_of_the_mean_size": 51.2, "mean_absolute_difference_in_changes_between_members_as_percent_of_their_mean_size": null}, "rev-vdW-DF2 against r²SCAN+rVV10": {"on_each_member's_sign": {"agree": 2, "disagree": 0}, "on_each_pair's_order": {"agree": 0, "disagree": 0, "too_close_to_tell": 1}, "mean_difference": -0.19, "mean_absolute_difference_as_percent_of_the_mean_size": 13.5, "mean_absolute_difference_in_changes_between_members_as_percent_of_their_mean_size": null}, "HSE06 against r²SCAN+rVV10": {"on_each_member's_sign": {"agree": 2, "disagree": 0}, "on_each_pair's_order": {"agree": 0, "disagree": 0, "too_close_to_tell": 1}, "mean_difference": -0.325, "mean_absolute_difference_as_percent_of_the_mean_size": 23.1, "mean_absolute_difference_in_changes_between_members_as_percent_of_their_mean_size": null}}}]}